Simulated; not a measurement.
{"formula": "Cu3ScTe3", "space_group": "R-3", "property": "band gap", "method": {"name": "HSE06, without phonons or spin–orbit coupling, but for the values that name the coupling", "program": "dft", "known_error": "In our tests on 80 compounds of Cu or Ag, HSE06 missed the measured gap by 0.35 eV on average, and was usually too narrow."}, "notes": ["The change that spin–orbit coupling makes to the gap is from HSE06 made self-consistent with it.", "Coordinates of k are in the reciprocal axes of the conventional cell."], "values": {"band_gap_eV": 1.09, "gap_type": "indirect", "valence_top_at": "Γ", "conduction_bottom_at": "zone-boundary point k = (0.5, 0, 0.5)", "least_direct_gap_eV": 1.33, "least_direct_gap_at": "Γ", "band_gap_with_spin_orbit_eV": 0.82, "least_direct_gap_with_spin_orbit_eV": 1.06}, "structure": {"cell": {"a": 7.267, "c": 20.733}, "sites": [["Sc", "6c", 0, 0, 0.1587], ["Cu", "18f", 0.0251, 0.3668, 0.6296], ["Te", "18f", 0.0103, 0.329, 0.4213]], "relaxed_in": "r²SCAN", "starting_structure": "a guess, made by putting other elements into a known structure and scaling its cell"}, "ground_state": {"method": "r²SCAN", "program": "dft", "energy_above_hull_meV_per_atom": 48, "band_gap_eV": 0.61, "band_gap_with_spin_orbit_eV": 0.4, "magnetic_order": "none"}, "run_times": {"this_property": ["HSE06 single point with band energies, 2 runs (14 atoms): 27 s (16 k-points, bands at 2 k-points) and 40 s (4×4×4 k-mesh, bands at 1 k-point) on 16 vCPUs (AMD EPYC).", "HSE06 single point (14 atoms, 4×4×4 k-mesh): 35 s on 16 vCPUs (AMD EPYC).", "HSE06+SOC single point with band energies (14 atoms, 16 k-points, bands at 2 k-points): 2.9 min on 32 vCPUs (AMD EPYC).", "Together these used 2.0 vCPU-hours."]}}